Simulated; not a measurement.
{"material": "Fm-3m LaSb(100) on I4₁/amd ScVO₄(110)", "family": "metals on semiconductors and insulators", "design": {"substrate": "ScVO4", "film": "LaSb", "fit": 1}, "method": "One abrupt interface between two stoichiometric slabs in vacuum, at 0 K, with the film strained to the substrate. Indices are on the axes of each space group's standard setting. Each crystal was relaxed beforehand in r²SCAN+rVV10 in VASP. The learned potential PET-MAD ranked its faces and endings, and with D3 chose the arrangement, and but for magnetic metals and some other magnets set the film's thinning and inner displacements and each slab's far face, which DFT holds as they are. r²SCAN+rVV10 in our DFT code (PAW, 480 eV, dipole correction) relaxed up to 6 Å on each side of the interface, and the same atoms of each slab alone, for up to three pairs of endings. The values are those of the pair with the highest work of separation less the cost of its two cuts, which is the potential's less what the bare slabs gain in DFT. Band edges are those of the unstrained bulk crystals in HSE06, plus any spin–orbit shift from r²SCAN in VASP, lined up by the atoms' potentials in each slab's middle, and followed to the interface along any field there.", "check_against_measurements": {"summary": "The barriers were compared with published measurements on 249 pairs, whatever face was measured and with a pair's two barriers related by its measured gap, and were 0.45 eV off for electrons and 0.53 for holes (root mean square), with the largest misses on wide gaps. Their differences between two substrates under one metal beat predicting none, though for electrons only narrowly without the gaps of over 5 eV, but those between two metals on one substrate didn't: they were 0.44 eV off against 0.38, though 70% of those measured at 0.2 eV or more had the right sign. The works were compared with those of 62 pairs, mostly from liquid drops on ceramics or glass and then raised by 28% (the median by which the solid metals' calculated surface energies exceed their liquids' measured surface tensions), and were 0.76 J/m² too high on average, most of all on nitrides, SiC and diamond, and their differences were worse than predicting none (1.04 against 0.54 J/m²). The dipole is unchecked. Where two metals' barriers were calculated to differ by 0.65 eV or more, the measured difference was typically a third of that, so a ranking of metals is the calculation's, and may not hold in real contacts. The 25 electron barriers that were calculated at 0.6 eV or less, with 1.5 eV or more for holes, were 0.5 eV too low on average. About a fifth of the library was added after this comparison: most of its magnets, ordered alloys and semimetals, every crystal of over 24 atoms, and those with Pr, Nd or a noble gas. Eleven electron barriers with those metals, seven of them Cr's, were then 0.77 eV off, or 0.43 without Cr on BN, which was 2.2 eV too low. Three more were stopped unfinished.", "properties": {"electron barrier": {"bar": "missed, with an error in a change of substrate of 0.63 eV, against a bar of 0.40 and 1.31 for predicting no change", "least_change_taken_as_resolved": "0.65 eV"}, "hole barrier": {"bar": "missed, with an error in a change of substrate of 0.80 eV, against a bar of 0.40 and 1.71 for predicting no change", "least_change_taken_as_resolved": "0.8 eV"}}, "failed": {"a barrier's change between two metals on one substrate": "an error of 0.44 eV, against a bar of 0.40 and 0.38 for predicting no change", "work of separation": "an error in a change of 1.04 J/m², against a bar of 0.45 and 0.54 for predicting no change"}}, "known_limit": "Against measurements of liquid metals on crystals with a gap, this method's works of separation did worse than predicting no change. They are those of ideal, clean faces, and can be many times the measured ones, above all on diamond, SiC and nitrides.", "warnings": ["Nothing tests how far the two crystals would react in time, or whether this interface could be grown. Other faces, endings or oxygen contents can give very different values."], "caution": "Some of these results are doubtful; see the notes after them.", "substrate": {"formula": "ScVO4", "space_group": "I4_1/amd", "lattice_lengths_A": [6.775, 6.775, 6.118], "face": "(110)", "cells_in_the_ending": 1, "outer_planes_before_relaxing": "O₂, ScV at 0.9 Å, O₂ at 1.9 Å, O₂ at 2.4 Å", "on_the_relaxed_bare_face": "each element's outermost atom lies at a depth of 0.0 Å for O, 0.7 Å for V and 1.1 Å for Sc", "hse06_gap_eV": 4.14, "r2scan_rvv10_gap_without_spin_orbit_coupling_eV": 2.99, "spin_orbit_coupling_included": false, "bare_ionisation_energy_eV": 9.15, "bare_electron_affinity_eV": 5.01}, "film": {"formula": "LaSb", "space_group": "Fm-3m", "lattice_lengths_A": [6.539, 6.539, 6.539], "face": "(100)", "cells_in_the_ending": 1, "outer_planes_before_relaxing": "LaSb, LaSb at 3.3 Å", "on_the_relaxed_bare_face": "each element's outermost atom lies at a depth of 0.0 Å for Sb and 0.1 Å for La", "note": "The lattice lengths are the unstrained crystal's, and the bare levels the strained film's.", "bare_work_function_eV": 3.91}, "fit": "4 cells of LaSb(100) on 3 of ScVO₄(110), with [01-1] along [1-10], in 87.9 Å² and 176 atoms; the film is strained by +3.6% and −0.8% in the plane and −0.1% along its normal", "values": {"electron_barrier_eV": 0.36, "hole_barrier_eV": 3.78, "work_of_separation_J_per_m2": 0.73, "shortest_distance_across_A": 2.44, "interface_dipole_eV": -1.46}, "standard_errors": {"electron_barrier_eV": 0.2, "hole_barrier_eV": 0.2, "interface_dipole_eV": 0.2}, "definitions": {"electron_barrier_eV": "The substrate's conduction edge less the Fermi level.", "hole_barrier_eV": "The Fermi level less the substrate's valence edge.", "work_of_separation_J_per_m2": "The energy to part the interface into two relaxed slabs, with the film still strained.", "shortest_distance_across_A": "The shortest distance between an atom of the substrate and one of the film.", "interface_dipole_eV": "How far joining raises the film's levels against the substrate's, from where a common vacuum level puts them.", "standard_errors": "Rough allowances for tied endings, a field in a slab, charge in r²SCAN's bands or a semimetal's gap on the k-mesh. They aren't statistical, and leave out the method's own error."}, "search": ["the learned potential PET-MAD, with D3's dispersion, relaxed 32 placings, and has a work of separation of 0.87 J/m² for this one", "ScVO₄ ends, before relaxing and in one cell of its face, in O₂, ScV at 0.9 Å, O₂ at 1.9 Å, O₂ at 2.4 Å", "LaSb ends, before relaxing and in one cell of its face, in LaSb, LaSb at 3.3 Å"], "other_endings": [], "bonding": "shortest distance across 2.44 Å (La–O, the film's atom first); contacts within 1.17 times their covalent radii and 0.7 Å of both atoms' shortest: La–O 5.7 per nm² at 2.44–2.92 Å", "structure": {"cell_A": [[-8.075, 5.156, 0.0], [-0.901, -10.312, 0.0], [0.0, 0.0, 44.8]], "symbols": "O O Sc V O O O O Sc V O O O O Sc V O O O O Sc V O O O O Sc V O O O O Sc V O O O O Sc V O O O O Sc V O O O O Sc V O O O O Sc V O O O O Sc V O O O O Sc V O O O O Sc V O O O O Sc V O O O O Sc V O O O O Sc V O O O O Sc V O O O O Sc V O O O O Sc V O O O O Sc V O O O O Sc V O O O O Sc V O O O O Sc V O O O O Sc V O O La Sb La Sb La Sb La Sb La Sb La Sb La Sb La Sb La Sb La Sb La Sb La Sb La Sb La Sb La Sb La Sb", "substrate_atoms": 144, "positions_from_the_learned_potential_A": [[-7.02, 1.1, 6.92], [-4.33, -1.09, 6.92], [-8.52, 0.01, 8.01], [-4.48, -2.57, 7.75], [-8.3, 2.28, 8.72], [-3.08, -2.28, 8.74], [-1.9, -4.73, 9.37], [-1.39, -0.42, 9.38], [-1.64, -2.58, 10.22], [-5.68, 0.0, 10.28], [-3.49, -3.76, 11.21], [-7.88, 3.75, 11.2], [-2.66, -1.42, 11.74], [-0.63, -3.74, 11.73], [-6.88, 2.58, 12.66], [-0.45, -5.16, 12.66], [-4.21, -0.42, 13.59], [-7.16, 0.42, 13.59], [-0.28, -2.15, 14.13], [-3.01, -3.0, 14.13], [-5.68, 0.0, 15.06], [-1.65, -2.58, 15.06], [-1.84, -1.16, 15.98], [-1.45, -4.0, 15.98], [-6.69, 1.16, 16.53], [-4.68, -1.16, 16.53], [-2.84, -0.0, 17.45], [-6.88, 2.58, 17.45], [-8.25, 2.15, 18.38], [-3.12, -2.15, 18.38], [-1.92, -4.73, 18.92], [-1.37, -0.42, 18.92], [-1.65, -2.58, 19.85], [-5.68, 0.0, 19.85], [-3.45, -3.72, 20.8], [-7.91, 3.74, 20.79], [-2.62, -1.37, 21.42], [-0.56, -3.75, 21.3], [-4.56, -2.63, 22.22], [-8.48, 0.02, 22.25], [-4.26, -0.49, 23.29], [-7.08, 0.41, 23.16], [-0.27, -2.34, 23.77], [-3.12, -3.0, 23.76], [-3.29, -5.15, 24.49], [-1.71, -2.68, 24.68], [-1.7, -1.24, 25.55], [-1.89, -4.07, 25.73], [-2.23, -9.21, 6.92], [-6.72, 4.06, 6.92], [-2.84, 0.01, 8.01], [-6.88, 2.58, 7.75], [-3.51, -8.03, 8.72], [-5.47, 2.88, 8.74], [-4.29, 0.42, 9.37], [-4.68, -5.57, 9.38], [-4.94, -7.73, 10.22], [-8.97, -5.16, 10.28], [-5.88, 1.4, 11.21], [-3.09, -6.56, 11.2], [-5.95, -6.58, 11.74], [-3.03, 1.42, 11.73], [-2.1, -7.73, 12.66], [-2.84, 0.0, 12.66], [-7.5, -5.58, 13.59], [-1.47, 0.42, 13.59], [-3.57, -7.31, 14.13], [-5.41, 2.15, 14.13], [-0.0, 0.0, 15.06], [-4.04, 2.58, 15.06], [-5.13, -6.32, 15.98], [-3.85, 1.16, 15.98], [-1.9, -9.15, 16.53], [-7.07, 4.0, 16.53], [-6.13, -5.16, 17.45], [-2.1, -7.73, 17.45], [-3.46, -8.16, 18.38], [-5.51, 3.0, 18.38], [-4.32, 0.42, 18.92], [-4.66, -5.58, 18.92], [-4.04, 2.58, 19.85], [-0.0, 0.0, 19.85], [-5.86, 1.42, 20.78], [-3.13, -6.59, 20.8], [-6.02, -6.56, 21.29], [-3.11, 1.37, 21.42], [-6.88, 2.58, 22.16], [-2.86, 0.01, 22.35], [-7.57, -5.58, 23.13], [-1.43, 0.53, 23.23], [-3.44, -7.29, 23.77], [-5.42, 2.34, 23.76], [-5.61, 0.32, 24.53], [-4.88, -7.6, 24.66], [-4.74, -6.22, 25.7], [-3.99, 1.34, 25.63], [-4.63, -4.05, 6.92], [-1.94, -6.25, 6.92], [-6.13, -5.15, 8.01], [-2.09, -7.73, 7.75], [-5.9, -2.87, 8.72], [-0.69, -7.44, 8.74], [-7.59, -4.73, 9.37], [-7.07, -0.42, 9.38], [-7.33, -2.58, 10.22], [-3.29, -5.16, 10.28], [-1.09, -8.91, 11.21], [-5.48, -1.4, 11.2], [-8.34, -1.42, 11.74], [-6.32, -3.74, 11.73], [-4.49, -2.58, 12.66], [-6.13, -5.16, 12.66], [-1.82, -5.58, 13.59], [-4.77, -4.73, 13.59], [-5.96, -2.15, 14.13], [-8.7, -3.0, 14.13], [-3.29, -5.16, 15.06], [-7.33, -2.58, 15.06], [-7.52, -1.16, 15.98], [-7.14, -4.0, 15.98], [-4.3, -4.0, 16.53], [-2.29, -6.32, 16.53], [-8.53, -0.0, 17.45], [-4.49, -2.58, 17.45], [-5.86, -3.0, 18.38], [-0.73, -7.31, 18.38], [-7.61, -4.73, 18.92], [-7.05, -0.42, 18.92], [-7.33, -2.58, 19.85], [-3.29, -5.16, 19.85], [-1.07, -8.9, 20.82], [-5.51, -1.4, 20.83], [-8.37, -1.4, 21.31], [-6.27, -3.76, 21.3], [-2.02, -7.68, 22.22], [-6.16, -5.17, 22.23], [-1.83, -5.38, 23.12], [-4.73, -4.94, 23.1], [-6.04, -2.86, 23.85], [-8.61, -2.34, 23.85], [-0.09, -0.3, 24.46], [-7.33, -2.61, 24.88], [-6.66, -1.07, 25.66], [-8.01, -4.15, 25.65], [-2.88, -0.13, 37.72], [-8.6, -4.64, 37.88], [-8.6, -4.64, 34.62], [-2.88, -0.13, 34.58], [-2.87, -0.12, 31.37], [-8.59, -4.64, 31.37], [-8.53, -4.56, 27.99], [-2.9, -0.12, 28.27], [-6.92, 2.45, 37.72], [-4.57, -7.22, 37.88], [-4.56, -7.22, 34.62], [-6.92, 2.45, 34.58], [-6.91, 2.46, 31.28], [-4.59, -7.2, 31.36], [-4.58, -7.25, 27.95], [-6.92, 2.47, 27.94], [-5.35, -4.0, 37.72], [-2.1, -3.35, 37.88], [-2.09, -3.35, 34.62], [-5.35, -4.0, 34.58], [-5.34, -3.99, 31.33], [-2.08, -3.35, 31.39], [-2.08, -3.31, 28.03], [-5.3, -3.92, 28.15], [-1.31, -6.57, 37.72], [-6.13, -0.77, 37.88], [-6.13, -0.78, 34.62], [-1.32, -6.57, 34.58], [-1.32, -6.57, 31.32], [-6.16, -0.75, 31.39], [-6.19, -0.82, 28.02], [-1.38, -6.61, 28.12]], "relaxed_positions_A": [[-7.02, 1.1, 6.92], [-4.33, -1.09, 6.92], [-8.52, 0.01, 8.01], [-4.48, -2.57, 7.75], [-8.3, 2.28, 8.72], [-3.08, -2.28, 8.74], [-1.9, -4.73, 9.37], [-1.39, -0.42, 9.38], [-1.64, -2.58, 10.22], [-5.68, 0.0, 10.28], [-3.49, -3.76, 11.21], [-7.88, 3.75, 11.2], [-2.66, -1.42, 11.74], [-0.63, -3.74, 11.73], [-6.88, 2.58, 12.66], [-0.45, -5.16, 12.66], [-4.21, -0.42, 13.59], [-7.16, 0.42, 13.59], [-0.28, -2.15, 14.13], [-3.01, -3.0, 14.13], [-5.68, 0.0, 15.06], [-1.65, -2.58, 15.06], [-1.84, -1.16, 15.98], [-1.45, -4.0, 15.98], [-6.69, 1.16, 16.53], [-4.68, -1.16, 16.53], [-2.84, 0.0, 17.45], [-6.88, 2.58, 17.45], [-8.25, 2.15, 18.38], [-3.12, -2.15, 18.38], [-1.92, -4.73, 18.92], [-1.37, -0.42, 18.92], [-1.65, -2.58, 19.85], [-5.68, 0.0, 19.85], [-3.46, -3.72, 20.78], [-7.91, 3.73, 20.76], [-2.6, -1.37, 21.38], [-0.57, -3.76, 21.26], [-4.57, -2.65, 22.25], [-8.48, 0.02, 22.22], [-4.26, -0.52, 23.24], [-7.08, 0.44, 23.13], [-0.27, -2.33, 23.7], [-3.12, -3.02, 23.72], [-3.29, -5.15, 24.5], [-1.7, -2.69, 24.63], [-1.69, -1.26, 25.51], [-1.86, -4.07, 25.68], [-2.23, -9.21, 6.92], [-6.72, 4.06, 6.92], [-2.84, 0.01, 8.01], [-6.88, 2.58, 7.75], [-3.51, -8.03, 8.72], [-5.47, 2.88, 8.74], [-4.29, 0.42, 9.37], [-4.68, -5.57, 9.38], [-4.94, -7.73, 10.22], [-8.97, -5.16, 10.28], [-5.88, 1.4, 11.21], [-3.09, -6.56, 11.2], [-5.95, -6.58, 11.74], [-3.03, 1.42, 11.73], [-2.1, -7.73, 12.66], [-2.84, 0.0, 12.66], [-7.5, -5.58, 13.59], [-1.47, 0.42, 13.59], [-3.57, -7.31, 14.13], [-5.41, 2.15, 14.13], [0.0, 0.0, 15.06], [-4.04, 2.58, 15.06], [-5.13, -6.32, 15.98], [-3.85, 1.16, 15.98], [-1.9, -9.15, 16.53], [-7.07, 4.0, 16.53], [-6.13, -5.16, 17.45], [-2.1, -7.73, 17.45], [-3.46, -8.16, 18.38], [-5.51, 3.0, 18.38], [-4.32, 0.42, 18.92], [-4.66, -5.58, 18.92], [-4.04, 2.58, 19.85], [0.0, 0.0, 19.85], [-5.87, 1.43, 20.76], [-3.12, -6.59, 20.78], [-6.01, -6.56, 21.24], [-3.13, 1.37, 21.37], [-6.88, 2.58, 22.17], [-2.86, 0.0, 22.31], [-7.56, -5.61, 23.1], [-1.43, 0.55, 23.19], [-3.44, -7.28, 23.73], [-5.41, 2.32, 23.69], [-5.6, 0.31, 24.51], [-4.88, -7.59, 24.61], [-4.77, -6.21, 25.65], [-3.99, 1.34, 25.57], [-4.63, -4.05, 6.92], [-1.94, -6.25, 6.92], [-6.13, -5.15, 8.01], [-2.09, -7.73, 7.75], [-5.9, -2.87, 8.72], [-0.69, -7.44, 8.74], [-7.59, -4.73, 9.37], [-7.07, -0.42, 9.38], [-7.33, -2.58, 10.22], [-3.29, -5.16, 10.28], [-1.09, -8.91, 11.21], [-5.48, -1.4, 11.2], [-8.34, -1.42, 11.74], [-6.32, -3.74, 11.73], [-4.49, -2.58, 12.66], [-6.13, -5.16, 12.66], [-1.82, -5.58, 13.59], [-4.77, -4.73, 13.59], [-5.96, -2.15, 14.13], [-8.7, -3.0, 14.13], [-3.29, -5.16, 15.06], [-7.33, -2.58, 15.06], [-7.52, -1.16, 15.98], [-7.14, -4.0, 15.98], [-4.3, -4.0, 16.53], [-2.29, -6.32, 16.53], [-8.53, 0.0, 17.45], [-4.49, -2.58, 17.45], [-5.86, -3.0, 18.38], [-0.73, -7.31, 18.38], [-7.61, -4.73, 18.92], [-7.05, -0.42, 18.92], [-7.33, -2.58, 19.85], [-3.29, -5.16, 19.85], [-1.08, -8.9, 20.81], [-5.5, -1.4, 20.82], [-8.36, -1.41, 21.29], [-6.29, -3.74, 21.28], [-2.0, -7.67, 22.25], [-6.16, -5.17, 22.2], [-1.83, -5.41, 23.09], [-4.71, -4.92, 23.05], [-6.04, -2.88, 23.86], [-8.61, -2.35, 23.85], [-0.09, -0.3, 24.43], [-7.33, -2.62, 24.89], [-6.64, -1.06, 25.62], [-8.03, -4.18, 25.63], [-2.88, -0.11, 37.65], [-8.61, -4.62, 37.82], [-8.6, -4.63, 34.55], [-2.89, -0.11, 34.51], [-2.88, -0.11, 31.32], [-8.58, -4.63, 31.29], [-8.55, -4.57, 27.98], [-2.91, -0.13, 28.2], [-6.92, 2.47, 37.65], [-4.57, -7.2, 37.82], [-4.56, -7.2, 34.55], [-6.93, 2.47, 34.51], [-6.91, 2.47, 31.21], [-4.58, -7.19, 31.27], [-4.6, -7.26, 27.92], [-6.92, 2.47, 27.83], [-5.35, -3.98, 37.65], [-2.1, -3.33, 37.82], [-2.09, -3.34, 34.55], [-5.36, -3.98, 34.51], [-5.34, -3.98, 31.24], [-2.08, -3.35, 31.3], [-2.08, -3.29, 28.0], [-5.28, -3.91, 28.01], [-1.31, -6.56, 37.65], [-6.14, -0.76, 37.82], [-6.13, -0.76, 34.55], [-1.32, -6.56, 34.51], [-1.33, -6.56, 31.23], [-6.16, -0.75, 31.31], [-6.19, -0.8, 28.02], [-1.39, -6.61, 27.98]], "largest_force_eV_per_A": 0.023}, "notes_on_the_results": {"warnings": ["The Fermi level has reached r²SCAN's own conduction band, whose carriers hold it back, so the barriers are less sure. The edges are read just behind the relaxed atoms.", "LaSb has few states at its Fermi level, which its faces, strain or doping can therefore move, and it's calculated without spin–orbit coupling.", "Alone, the slab of ScVO₄ has rearranged, moving an atom of O by 2.1 Å. Its bare levels are that slab's, and the work is measured against it."]}, "run_times": ["structure search with the learned potential PET-MAD and D3 (176 atoms): 412 s on 16 vCPUs (AMD EPYC).", "r²SCAN+rVV10 potentials and edges of a bulk crystal in our DFT code (12 atoms): 7 s on 16 vCPUs (AMD EPYC).", "HSE06 band edges of a bulk crystal in our DFT code (12 atoms): 10 s on 16 vCPUs (AMD EPYC).", "r²SCAN+rVV10 relaxation of a slab in our DFT code, 3 runs (32 to 176 atoms): 37 to 682 s each on 16 vCPUs (Intel Xeon).", "r²SCAN+rVV10 single point of a slab in our DFT code, 2 runs (144 to 176 atoms): 255 to 476 s each on 60 vCPUs (AMD EPYC, Intel Xeon).", "r²SCAN+rVV10 single point of a slab in our DFT code (32 atoms): 35 s on 16 vCPUs (AMD EPYC)."]}